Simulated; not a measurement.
{"series": "Adsorption of compounds of Ti on bare rutile SnO₂(110)", "what_changes": "the ligands", "about": "These values are gathered from the members' own records, and the series may have further members that aren't given here. A pair of members is compared in the methods that have both. The methods disagree on it if two put it in opposite orders, each by more than any stated margin, and it's otherwise too close to tell if one is within that margin. Signs are counted likewise. A percentage is null where the mean size is within the margin. Agreement between methods doesn't show that they're right.", "quantities": [{"quantity": "adsorption energy, in eV", "methods_and_checks": ["Plane-wave PAW DFT, with one adsorbate in a periodic slab's cell. A learned potential proposed the poses, r²SCAN+rVV10 relaxed the best, and the other functionals took its lowest structure, which they relaxed again on metals and left as it was elsewhere, so another form may be lower in them. Each value is for the lowest structure found in which the adsorbate stays whole, counted from the clean slab and the free adsorbate, and is negative for binding. A member that reacted in every start, or in effect in its lowest structure, is missing. Reactions weren't searched for and no barrier was calculated, so a member with no remark on a lower product may be only metastable too. Members can also differ in their cell, as each one's coverage shows, and unlike surfaces in their slab's thickness and in how fully they're ended."], "members": [{"member": "TiCl4", "note": "0.8 per nm²; Ti bonded to the surface's O at 2.04 Å, with 2 Ti–Cl bonds much stretched; the search also met a lower product of a reaction, at -3.74 eV in r²SCAN+rVV10; its class is unchecked against measurements; its own record has a doubt", "r²SCAN+rVV10": -2.12, "rev-vdW-DF2": -1.63, "RPBE-D3": -1.44, "HSE06-D3": -2.27, "ωB97M-V": -2.23}, {"member": "Ti(NMe2)4", "note": "0.8 per nm²; N bonded to the surface's Sn at 2.29 Å; the search also met a lower product of a reaction, at -3.58 eV in r²SCAN+rVV10; that product may have a partly filled band, so its energy may depend more than usual on the coverage; its class is unchecked against measurements; its own record has a doubt", "r²SCAN+rVV10": -2.65, "rev-vdW-DF2": -1.96, "RPBE-D3": -1.81, "HSE06-D3": -2.63, "ωB97M-V": -2.81}, {"member": "Ti(OiPr)4", "note": "0.6 per nm²; O bonded to the surface's Sn at 2.16 Å; its class is unchecked against measurements", "r²SCAN+rVV10": -3.42, "rev-vdW-DF2": -2.71, "RPBE-D3": -2.45, "HSE06-D3": -3.4, "ωB97M-V": -3.65}], "agreement": {"margin": 0.05, "all methods": {"on_each_member's_sign": {"agree": 3, "disagree": 0}, "on_each_pair's_order": {"agree": 3, "disagree": 0}}, "rev-vdW-DF2 against r²SCAN+rVV10": {"on_each_member's_sign": {"agree": 3, "disagree": 0}, "on_each_pair's_order": {"agree": 3, "disagree": 0}, "mean_difference": 0.63, "mean_absolute_difference_as_percent_of_the_mean_size": 23.1, "mean_absolute_difference_in_changes_between_members_as_percent_of_their_mean_size": 16.9}, "RPBE-D3 against r²SCAN+rVV10": {"on_each_member's_sign": {"agree": 3, "disagree": 0}, "on_each_pair's_order": {"agree": 3, "disagree": 0}, "mean_difference": 0.83, "mean_absolute_difference_as_percent_of_the_mean_size": 30.4, "mean_absolute_difference_in_changes_between_members_as_percent_of_their_mean_size": 22.3}, "HSE06-D3 against r²SCAN+rVV10": {"on_each_member's_sign": {"agree": 3, "disagree": 0}, "on_each_pair's_order": {"agree": 3, "disagree": 0}, "mean_difference": -0.0367, "mean_absolute_difference_as_percent_of_the_mean_size": 2.3, "mean_absolute_difference_in_changes_between_members_as_percent_of_their_mean_size": 13.1}, "ωB97M-V against r²SCAN+rVV10": {"on_each_member's_sign": {"agree": 3, "disagree": 0}, "on_each_pair's_order": {"agree": 3, "disagree": 0}, "mean_difference": -0.167, "mean_absolute_difference_as_percent_of_the_mean_size": 6.1, "mean_absolute_difference_in_changes_between_members_as_percent_of_their_mean_size": 9.2}}}]}